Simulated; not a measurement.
{"material": "Fd-3m CoAl₂O₄(100) on Pnma Ba₅P₄(010)", "family": "junctions of semiconductors and insulators", "design": {"substrate": "Ba5P4", "film": "CoAl2O4", "fit": 1}, "method": "Our DFT code. r²SCAN+rVV10 with PAW at 480 eV and a dipole correction, on two stoichiometric slabs that meet at one interface, in vacuum. A metal's slab is about 12 Å thick, and another's about 18 to 22 Å, or less in the densest crystals. The learned potential PET-MAD, with D3, thins the strained film, relaxes each slab's far face, and searches the placings of a few stored endings. It moves a magnetic metal, and some other magnets, only as a whole, and those thin as a usual metal does. For up to three pairs of endings, DFT then relaxes up to 6 Å on each side of the interface, with the rest of the film rigid, and the same atoms of each slab alone. The values are those of the pair with the highest work of separation less the cost of its two cuts, which is the potential's less what the bare slabs gain in DFT. Band edges are the unstrained bulk crystals' in HSE06, plus spin–orbit shifts from r²SCAN in VASP where an element is as heavy as Cu (in a magnet, only with Se, Br, Te or I). They are lined up by the atoms' potentials in each slab's middle, and followed to the interface along any field there. Where a metal's carriers enter r²SCAN's own bands, they are read just behind the relaxed atoms. The crystals were relaxed once beforehand in VASP's r²SCAN+rVV10, and PET-MAD ranked their faces.", "check_against_measurements": {"summary": "The valence offsets were compared with published measurements on 103 pairs, whatever face was measured, and the conduction offsets on 40, many of them derived from measured gaps. They were 0.91 and 0.93 eV off (root mean square). Half of the valence offsets were within 0.38 eV, but 19 missed by over 1 eV, and the worst by 3.9 eV. Sorted afterwards, those with a face that is said to be made neutral by a partly filled plane, or with a warning of a field, did no better than predicting no change, and those with a gap of over 6 eV were about 1.2 eV off. The work and the dipole are unchecked. About a fifth of the library was added after this comparison: most of its magnets, ordered alloys and semimetals, every crystal of over 24 atoms, and those with Pr, Nd or a noble gas.", "properties": {"valence offset": {"bar": "missed, with a mean error in a change of 0.92 eV, against a bar of 0.35 and 1.76 for predicting no change", "least_change_taken_as_resolved": "0.95 eV"}, "conduction offset": {"bar": "missed, with a mean error in a change of 0.70 eV, against a bar of 0.35 and 1.42 for predicting no change", "least_change_taken_as_resolved": "0.95 eV"}}}, "known_limit": "Our DFT code often warns that a k-mesh, which is shifted off Γ, lacks the crystal's symmetry. For 107 bulk crystals with that warning, the HSE06 gaps were within 0.1 eV of VASP's. Its effect on the slabs is untested.", "no_result": "The band edges of bulk Ba₅P₄ couldn't be calculated, so no DFT was run on the interface. The electrons did not reach self-consistency.", "run_times": ["r²SCAN+rVV10 potentials and edges of a bulk crystal in our DFT code, 2 runs (14 to 36 atoms): 10 to 35 s each on 16 vCPUs (AMD EPYC, Intel Xeon).", "HSE06 band edges of a bulk crystal in our DFT code (36 atoms): 22 s on 60 vCPUs (AMD EPYC).", "a step, with no result: 1,760 s on 16 vCPUs (AMD EPYC).", "HSE06 band edges of a bulk crystal in our DFT code (14 atoms): 35 s on 16 vCPUs (AMD EPYC).", "structure search with the learned potential PET-MAD and D3 (180 atoms): 836 s on 16 vCPUs (AMD EPYC)."]}